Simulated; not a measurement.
{"subject": "Segregation of Al to the Σ7 (321)[-111] symmetric tilt boundary of Mo (bcc)", "series": ["Guests at the Σ7 (321)[-111] symmetric tilt boundary of Mo (bcc), in which the guest changes", "Al at the grain boundaries of Mo (bcc), in which the boundary changes", "Al at the Σ7 (321)[-111] symmetric tilt boundary of bcc metals, in which the host changes"], "method": "Plane-wave PAW r²SCAN, at a cutoff of 450 eV, with no spin–orbit coupling, zero-point energy or entropy. The periodic cell has 150 sites and one guest for every 0.93 nm² of the boundary, 9.3 Å from its images. Its size is fixed, and its second boundary, whose atoms are held, is 12.9 Å away. The learned potential PET-MAD proposed forms at the boundary from 24 starts. r²SCAN relaxed 7 of those forms, mostly the likeliest to be lowest. The perfect crystal, in a cell of 128 sites, was searched likewise. The starts had the guest both on sites and in holes, and an atom that it replaces goes to the perfect crystal. A guest beside a vacancy wasn't tried, and a large one may lie lower there. Relaxations ran to 0.015 eV/Å, looser than the program's default, on 4 k-points with a Gaussian smearing of 0.25 eV. Each energy is a single point on 26 k-points, at a smearing of 0.15 eV, with a search for lower electronic states, extrapolated to no smearing. In those the program solves a few k-points and interpolates to the rest, which isn't its default, and the search's trials take a coarser mesh. The other cells' meshes are about as dense. The other methods are such single points on r²SCAN's lowest structures, scaled to their own volume of Mo: PBEsol (300 eV, lengths × 0.9932) and RPBE (300 eV, lengths × 1.008). Neighbours are an element's atoms up to 1.25 times as far as its nearest. A segregation energy is a form's energy less that of the guest's lowest form in the perfect crystal, so a negative one means that the boundary binds it. Whether the guest would dissolve or precipitate isn't tested.", "known_errors": "In our tests on 14 cases in metals, twice the area moved the lowest segregation energy by 0.04 eV on average (6% of the mean size, and at most 0.20 eV), and the change in the work of separation by 0.05 eV on average (5% of the mean size, and at most 0.39 eV). Harder searches on other potentials found a form over 0.05 eV lower, in the bulk or at the boundary, in none of 40 random cases, and on the faces in 1 of 40.", "lab_check": "This sort missed its lab check, of segregation energies in metals. Differences between guests' enthalpies in one metal were off by 0.43 eV, or 139% of their measured size. The median of three of our higher-energy boundaries stood for a polycrystal. Ours is the lowest site's energy at 0 K, while a measurement is made hot, and averages over many sites.", "clean_boundary": {"method": "r²SCAN", "crystal": "bcc", "sigma": 7, "disorientation_deg": 38.21, "energy_J_m2": 1.988, "excess_volume_A": 0.24, "work_of_separation_J_m2": 4.53, "roomiest_hole_radius_A": 2.08, "roomiest_hole_radius_in_the_bulk_A": 1.76, "repeat_in_coincidence_cells": 1, "found_by": "A search of 2,444 trials on interatomic potentials, ranked by the learned PET-MAD, varied the grains' slide, the boundary's number of atoms and its repeat, at the crystal's composition. r²SCAN relaxed the lowest candidates, and this is the lowest of those that ended soundly, or the simplest that ties with it."}, "in_the_perfect_crystal": [{"form": "in place of Mo", "r²SCAN": {"site_without_the_guest": {"neighbours": "14 Mo at a mean 2.91 Å", "Voronoi_volume_A3": 15.6}, "guest_to_neighbours_A": {"Mo": [2.76, 2.76, 2.76, 2.76, 2.76, 2.76, 2.76, 2.76, 3.11, 3.11, 3.11, 3.11, 3.11, 3.11]}, "guest_Voronoi_volume_A3": 15.9, "largest_move_of_the_host_A": 0.04, "guest_Bader_charge_e": 1.03}}], "at_the_boundary": [{"form": "in place of Mo, 0.5 Å from the plane (the tightest site)", "such_places_per_nm2": 5.38, "r²SCAN": {"site_without_the_guest": {"neighbours": "11 Mo at a mean 2.80 Å", "Voronoi_volume_A3": 15.5}, "guest_to_neighbours_A": {"Mo": [2.55, 2.58, 2.65, 2.72, 2.74, 2.75, 2.75, 2.87, 2.96, 3.0, 3.03, 3.13]}, "guest_Voronoi_volume_A3": 15.4, "largest_move_of_the_host_A": 0.11, "guest_Bader_charge_e": 1.16, "segregation_energy_eV": -0.41}}, {"form": "in place of Mo, 1.8 Å from the plane", "such_places_per_nm2": 5.38, "r²SCAN": {"site_without_the_guest": {"neighbours": "11 Mo at a mean 2.80 Å", "Voronoi_volume_A3": 15.7}, "guest_to_neighbours_A": {"Mo": [2.57, 2.58, 2.7, 2.7, 2.71, 2.72, 2.77, 2.82, 2.96, 2.98, 3.0]}, "guest_Voronoi_volume_A3": 15.4, "largest_move_of_the_host_A": 0.14, "guest_Bader_charge_e": 1.14, "segregation_energy_eV": -0.33}}, {"form": "in place of Mo, 0.8 Å from the plane", "such_places_per_nm2": 5.38, "r²SCAN": {"site_without_the_guest": {"neighbours": "13 Mo at a mean 2.92 Å", "Voronoi_volume_A3": 16.4}, "guest_to_neighbours_A": {"Mo": [2.7, 2.76, 2.78, 2.79, 2.8, 2.81, 2.82, 2.86, 3.07, 3.07, 3.09, 3.16, 3.27]}, "guest_Voronoi_volume_A3": 16.7, "largest_move_of_the_host_A": 0.09, "guest_Bader_charge_e": 0.82, "segregation_energy_eV": -0.12}}, {"form": "in place of Mo, 2.0 Å from the plane", "such_places_per_nm2": 5.38, "r²SCAN": {"site_without_the_guest": {"neighbours": "13 Mo at a mean 2.88 Å", "Voronoi_volume_A3": 15.7}, "guest_to_neighbours_A": {"Mo": [2.65, 2.7, 2.73, 2.74, 2.78, 2.78, 2.81, 2.81, 2.96, 3.02, 3.06, 3.09, 3.22]}, "guest_Voronoi_volume_A3": 15.9, "largest_move_of_the_host_A": 0.11, "guest_Bader_charge_e": 1.06, "segregation_energy_eV": -0.1}}, {"form": "in place of Mo, 3.3 Å from the plane", "such_places_per_nm2": 5.38, "r²SCAN": {"site_without_the_guest": {"neighbours": "14 Mo at a mean 2.90 Å", "Voronoi_volume_A3": 15.6}, "guest_to_neighbours_A": {"Mo": [2.72, 2.74, 2.76, 2.76, 2.77, 2.77, 2.79, 2.81, 3.02, 3.07, 3.08, 3.1, 3.11, 3.18]}, "guest_Voronoi_volume_A3": 15.8, "largest_move_of_the_host_A": 0.08, "guest_Bader_charge_e": 1.02, "segregation_energy_eV": 0.02}}, {"form": "in place of Mo, 0.9 Å from the plane (the roomiest site)", "such_places_per_nm2": 5.38, "r²SCAN": {"site_without_the_guest": {"neighbours": "12 Mo at a mean 2.96 Å", "Voronoi_volume_A3": 18.0}, "guest_to_neighbours_A": {"Mo": [2.74, 2.77, 2.78, 2.8, 2.81, 2.95, 2.96, 3.04, 3.13, 3.16, 3.33, 3.35, 3.35]}, "guest_Voronoi_volume_A3": 18.4, "largest_move_of_the_host_A": 0.1, "guest_Bader_charge_e": 0.79, "segregation_energy_eV": 0.02}}], "lowest_form": {"segregation_energy_eV": {"r²SCAN": -0.41, "PBEsol": -0.34, "RPBE": -0.34}, "agreement": "The methods agree on the sign. In r²SCAN, PBEsol and RPBE the boundary binds the guest. They span 0.07 eV, or 17% of the largest."}, "cohesion": {"method": "The cell is parted at the weakest cut that was found for the clean boundary (others may be as weak) by 13 Å of vacuum, with a dipole correction, and relaxed. The change in the work of separation is the guest's energy on the faces less that in its lowest form at the boundary (Rice and Wang's measure), so a positive one strengthens it and a negative one embrittles it. This is ideal brittle parting, with no plasticity, and it matters only as far as the guest gathers there. r²SCAN relaxed 3 of the potential's forms on the faces.", "lab_check": "This sort passed its lab check, of the sign of a guest's effect on cohesion in metals. Most of those measurements are loose, and the size of the change is unchecked.", "with_the_guest_in_its_lowest_form_on_or_just_under_either_face": {"form": "in place of Mo, in the outermost plane of a face", "r²SCAN": {"site_without_the_guest": {"neighbours": "8 Mo at a mean 2.80 Å"}, "guest_to_neighbours_A": {"Mo": [2.68, 2.73, 2.76, 2.8, 2.8, 3.01, 3.06, 3.08]}, "largest_move_of_the_host_A": 0.09, "guest_Bader_charge_e": 0.49, "change_in_work_function_eV": 0.05, "segregation_energy_eV": -0.96}, "change_in_work_of_separation_eV_per_guest": {"r²SCAN": -0.55, "PBEsol": -0.62, "RPBE": -0.51}, "at_this_coverage": {"r²SCAN": {"J_m2": -0.09, "percent_of_the_clean_work": -2.1}}, "agreement": "The methods agree on the sign. In r²SCAN, PBEsol and RPBE it lowers the work of separation of the boundary. They span 0.11 eV, or 18% of the largest."}, "with_the_guest_left_where_that_cut_finds_it": "the same form"}, "structure": {"about": "The lowest form at the boundary, relaxed in r²SCAN, in Å, from the guest outwards. The boundary is normal to z.", "cell": [[7.276, 6.806, 0.0], [-6.367, 6.806, 0.0], [0.0, 0.0, 25.746]], "atoms": "Al 0.00 0.00 0.00; Mo -1.00 -0.23 -2.34; Mo -0.91 -0.55 2.35; Mo 0.95 1.98 1.48; Mo 2.72 0.01 -0.02; Mo 0.93 2.22 -1.30; Mo 0.99 -2.55 0.31; Mo -2.75 -0.01 -0.03; Mo 1.71 -0.22 -2.30; Mo 1.80 -0.53 2.29; Mo -1.78 1.93 1.46; Mo -1.75 -2.45 0.34; Mo -1.80 2.21 -1.30; Mo -0.03 -2.63 -2.93; Mo 0.03 1.43 3.98; Mo 0.01 -2.93 3.07; Mo -0.03 1.80 -3.87; Mo 0.05 4.29 0.38; Mo -3.63 -0.55 2.33; Mo -3.70 -0.22 -2.35; Mo 3.67 1.98 1.47; Mo 3.65 2.24 -1.32; Mo 3.69 -2.52 0.37; Mo 2.70 -2.63 -2.89; Mo -2.76 -2.63 -2.91; Mo 0.88 -0.66 -4.72; Mo -0.91 -4.59 -1.33; Mo 0.93 -1.01 4.80; Mo -2.70 1.44 3.96; Mo -0.90 3.88 3.07; Mo -2.73 -2.93 3.06; Mo 2.76 1.44 3.97; Mo 2.70 1.80 -3.87; Mo 2.74 -2.94 3.05; Mo 4.48 -0.21 -2.33; Mo -2.75 1.80 -3.87; Mo 1.83 -4.58 -1.32; Mo 2.78 4.29 0.36; Mo -1.85 -0.67 -4.74; Mo -0.89 -4.84 1.47; Mo 4.56 -0.55 2.33; Mo -4.53 1.96 1.47; Mo -0.94 4.18 -2.89; Mo -1.80 -1.01 4.81; Mo 1.82 3.87 3.07; Mo 1.79 4.18 -2.90; Mo 5.43 -0.01 -0.03; Mo -5.48 0.01 -0.02; Mo 3.59 -0.66 -4.71; Mo 3.65 -1.01 4.79; Mo -0.95 -3.07 -5.52; Mo 0.88 -5.00 -3.88; Mo 1.78 -3.07 -5.51; Mo -0.94 1.31 -6.38; Mo -1.85 -5.01 -3.87; Mo -0.90 0.93 6.48; Mo -4.58 -0.66 -4.73; Mo 0.92 3.38 5.62; Mo -0.90 -3.43 5.62; Mo -4.52 -1.00 4.80; Mo 0.87 3.73 -5.51; Mo 0.93 -5.36 3.96; Mo 0.93 6.26 2.33; Mo 1.78 1.30 -6.38; Mo 1.83 0.93 6.48; Mo -1.81 3.37 5.62; Mo 1.83 -3.43 5.62; Mo -6.43 -0.21 -2.34; Mo -1.86 3.73 -5.51; Mo -1.80 -5.37 3.96; Mo -3.68 -3.07 -5.52; Mo -0.03 -1.14 -7.24; Mo -3.67 1.30 -6.38; Mo -3.63 0.93 6.48; Mo 0.01 -1.50 7.35; Mo 3.65 3.38 5.62; Mo 0.02 5.80 4.80; Mo -0.03 6.14 -4.73; Mo 2.69 -1.14 -7.24; Mo -2.76 -1.14 -7.25; Mo 4.51 1.31 -6.38; Mo 4.56 0.93 6.48; Mo -2.72 -1.50 7.36; Mo 2.74 -1.50 7.35; Mo -0.04 -5.50 -6.39; Mo 0.00 2.89 8.13; Mo -0.04 3.25 -8.06; Mo 0.01 -5.87 6.48; Mo 0.87 -3.55 -8.06; Mo 0.87 0.81 -8.89; Mo -1.86 -3.55 -8.06; Mo 0.90 0.42 8.99; Mo -2.73 2.89 8.13; Mo 2.73 2.89 8.13; Mo 0.91 -3.91 8.13; Mo 2.69 3.25 -8.06; Mo -0.90 5.31 7.35; Mo 5.42 -1.13 -7.24; Mo -2.77 3.25 -8.06; Mo -1.86 0.81 -8.90; Mo -5.49 -1.14 -7.24; Mo -1.82 0.42 8.99; Mo -1.82 -3.91 8.13; Mo 1.83 5.30 7.35; Mo 3.60 0.81 -8.90; Mo 3.63 0.42 9.00; Mo -0.93 -1.62 -9.80; Mo -4.59 0.81 -8.90; Mo 1.80 -1.62 -9.80; Mo -4.55 0.42 9.00; Mo -0.92 -1.96 9.97; Mo 1.81 -1.96 9.96; Mo -3.66 -1.62 -9.80; Mo -0.95 -5.99 -8.90; Mo -3.65 -1.96 9.96; Mo -0.88 2.43 10.53; Mo 4.53 -1.62 -9.80; Mo -0.94 2.80 -10.54; Mo 1.85 2.43 10.53; Mo 6.36 0.42 9.00; Mo 1.79 2.80 -10.54; Mo 0.89 4.85 9.96; Mo 0.89 5.19 -9.80; Mo 4.53 -1.96 9.96; Mo -0.03 -4.00 -10.54; Mo -3.61 2.43 10.53; Mo -0.03 0.31 -11.39; Mo 0.03 -4.38 10.53; Mo -3.67 2.80 -10.54; Mo -0.05 0.01 11.56; Mo -2.76 -4.01 -10.54; Mo 2.70 0.31 -11.39; Mo -2.70 -4.38 10.53; Mo -2.76 0.31 -11.39; Mo 2.68 0.01 11.56; Mo -2.78 0.01 11.56; Mo 5.43 0.31 -11.39; Mo -5.48 0.31 -11.39; Mo 0.85 -2.02 -12.49; Mo 5.41 0.01 11.56; Mo -1.88 -2.02 -12.49; Mo -5.50 0.01 11.56; Mo 0.92 2.27 12.84; Mo 3.58 -2.02 -12.49; Mo -1.81 2.27 12.84; Mo -0.06 4.79 -12.49; Mo -4.61 -2.02 -12.49; Mo 3.64 2.27 12.84; Mo -0.90 -4.53 12.84; Mo 1.83 -4.53 12.84"}, "run_times": ["relaxations with the learned potential PET-MAD, which propose the guest's sites, 3 runs (128 to 150 atoms): 68 to 119 s each on 16 vCPUs (AMD EPYC, Intel Xeon).", "r²SCAN relaxation, 13 runs (128 to 150 atoms): 158 to 1,182 s each on 8 vCPUs (AMD EPYC, Intel Xeon).", "r²SCAN single point, with a search for lower electronic states, in the DFT code, 8 runs (128 to 150 atoms): 340 to 3,097 s each on 16 vCPUs (AMD EPYC, Intel Xeon).", "r²SCAN single point, with a search for lower electronic states, in the DFT code, 3 runs (128 to 150 atoms): 36 to 58 s each on one H200.", "PBEsol stresses of the perfect crystal, for its lattice, in the DFT code (1 atoms): 5 s on 16 vCPUs (AMD EPYC).", "PBEsol single point, with a search for lower electronic states, in the DFT code, 4 runs (128 to 150 atoms): 144 to 568 s each on 16 vCPUs (AMD EPYC, Intel Xeon 6975P-C).", "RPBE stresses of the perfect crystal, for its lattice, in the DFT code (1 atoms): 4 s on 16 vCPUs (AMD EPYC).", "RPBE single point, with a search for lower electronic states, in the DFT code, 4 runs (128 to 150 atoms): 100 to 917 s each on 16 vCPUs (AMD EPYC, Intel Xeon, Intel Xeon 6975P-C).", "PBEsol single point, with a search for lower electronic states, in the DFT code, 2 runs (150 atoms): 22 to 25 s each on one H200.", "RPBE single point, with a search for lower electronic states, in the DFT code, 2 runs (150 atoms): 26 to 27 s each on one H200.", "r²SCAN relaxation (150 atoms): 15 s on one H200.", "r²SCAN relaxation, 4 runs (150 to 151 atoms): 271 to 712 s each on 16 vCPUs (AMD EPYC 9755, AMD EPYC 9R45, Intel Xeon 6975P-C)."]}